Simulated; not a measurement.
{"formula": "Ce4PAt5", "space_group": "C2/m", "property": "a calculation that gave no result", "of": {"calculation": "relaxation and ground state"}, "method": {"name": "r²SCAN+rVV10", "program": "dft"}, "structure": {"cell": {"a": 20.421, "b": 4.358, "c": 9.433, "beta": 102.74}, "sites": [["Ce", "4i", 0.1458, 0, 0.0731], ["Ce", "4i", 0.4978, 0, 0.2075], ["P", "2a", 0, 0, 0], ["At", "2c", 0, 0, 0.5], ["At", "4i", 0.3274, 0, 0.1816], ["At", "4i", 0.3354, 0, 0.6558]], "relaxed_in": null, "starting_structure": "a guess, made by putting other elements into another crystal's structure, with its cell estimated from like compounds, by learned potentials and a fit to DFT's volumes"}, "notes_on_the_results": {"notes": ["It was stopped before it finished."]}, "run_times": {"relaxation_and_ground_state": ["The learned potential PET-MAD, first guess at the structure, which DFT may not use (10 atoms): 16 s on 4 vCPUs (Intel Xeon).", "r²SCAN+rVV10 single point, 2 runs (10 atoms): 1.7 min (96 k-points, light settings) and 3.2 min (24 k-points, spin-polarised) on 4 vCPUs (AMD EPYC).", "r²SCAN+rVV10 single point, 29 runs (spin-polarised, light settings): from 49 s (10 atoms, 108 k-points) to 39 min (20 atoms, 48 k-points) on 16 vCPUs, summing to 2.9 h.", "r²SCAN+rVV10 single point (40 atoms, 36 k-points, spin-polarised, light settings): 70 min on 32 vCPUs (AMD EPYC).", "r²SCAN+rVV10 relaxation, 3 runs (10 atoms, spin-polarised): from 14 min (108 k-points, 21 steps) to 22 min (288 k-points, 7 steps) on 16 vCPUs (Intel Xeon), summing to 57 min.", "r²SCAN+rVV10 relaxation, 5 runs (20 atoms, spin-polarised): from 70 min (36 k-points, 9 steps) to 4.3 h (144 k-points, 6 steps) on 32 vCPUs, summing to 14 h.", "r²SCAN+rVV10 single point, with its SCF unconverged, 2 runs (spin-polarised, light settings): 10 min (20 atoms, 48 k-points) and 48 min (40 atoms, 36 k-points) on 16 vCPUs (Intel Xeon).", "r²SCAN+rVV10 single point, with its SCF unconverged (40 atoms, 72 k-points, spin-polarised): 47 min on 32 vCPUs (Intel Xeon).", "r²SCAN+rVV10 relaxation, with its SCF unconverged, 7 runs (spin-polarised): from 5.2 min (20 atoms, 36 k-points) to 50 min (20 atoms, 144 k-points) on 16 vCPUs, summing to 2.2 h.", "r²SCAN+rVV10 relaxation, unfinished (40 atoms, 24 k-points, spin-polarised): 5.0 h on 32 vCPUs (Intel Xeon).", "r²SCAN+rVV10 single point, out of memory (40 atoms, 72 k-points, spin-polarised): 5 s on 32 vCPUs (Intel Xeon).", "r²SCAN+rVV10 relaxation, out of memory (20 atoms, 144 k-points, spin-polarised): 14 s on 32 vCPUs (Intel Xeon).", "Together these used 773 vCPU-hours."]}}